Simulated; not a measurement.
{"formula": "AgPt2S3", "space_group": "P-3m1", "property": "Bader charges", "method": {"name": "r²SCAN, with Bader's analysis of the density", "program": "our DFT code", "known_error": "In our tests on over 100 crystals, our DFT code's and VASP's mean charges of an element differed by 0.01 e in the median, and by about 0.3 e at most, in perchlorates, where our DFT code's match a calculation with all the electrons."}, "notes": ["Sites are numbered by element in the order of the structure's list, and are given only where an element's atoms differ by 0.05 e or more.", "A Bader charge is not an oxidation state: in a salt it's usually smaller, and in an alloy it also counts how the atoms share the space.", "Our own script averages the atoms' charges, and gives any maximum of the density on a bond between two like atoms of a non-metal or metalloid to those atoms.", "The values leave out spin–orbit coupling.", "The remaining notes are on the crystal's structure and ground state.", "r²SCAN puts Cu's and Ag's filled d levels too high, so such a compound's gap is typically 0.6 to 1.1 eV too narrow, and can close."], "structure": {"cell": {"a": 7.096, "c": 5.154}, "sites": [["Ag", "2d", "1/3", "2/3", 0.3771], ["Pt", "1a", 0, 0, 0], ["Pt", "3e", 0.5, 0, 0], ["S", "6i", 0.1727, 0.8273, 0.7713]], "relaxed_in": "r²SCAN", "starting_structure": "a guess, made by putting other elements into a structure that a learned potential had relaxed, and scaling its cell"}, "values": {"mean_charges_e": {"Ag": 0.45, "Pt": 0.3, "S": -0.35}, "charges_of_unlike_sites_e": {"Pt1": 0.52, "Pt2": 0.23}, "mean_basin_volumes_Å3": {"Ag": 19.1, "Pt": 17.5, "S": 19.4}}, "ground_state": {"method": "r²SCAN", "program": "our DFT code", "energy_above_hull_meV_per_atom": 0, "magnetic_order": "none"}, "run_times": {"this_property": ["Our DFT code, r²SCAN single point with Bader charges (12 atoms, 189 k-points): 18 s on 4 vCPUs (AMD EPYC)."]}}